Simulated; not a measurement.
{"formula": "ZnAu2O4", "space_group": "I4_1/amd", "property": "elastic stiffness", "method": {"name": "r²SCAN, from the stresses under strains of about 1% with the atoms relaxed, at 0 K", "program": "dft", "known_error": "In our tests of r²SCAN on semiconductors and insulators without moments, the bulk modulus was typically 6% from the measured one (167 crystals), and the shear modulus 4%, mostly too high (57)."}, "notes": ["The constants are the independent ones, in Voigt's notation, with x along a and y in the plane of a and b.", "The first three moduli are a polycrystal's, as Hill's means of Reuss's and Voigt's bounds, and they give the sound speeds and the Debye temperature. The hydrostatic bulk modulus is a single crystal's, in the limit of zero pressure. The minimum conductivity is Cahill's estimate of what vibrations alone would carry in the same solid fully disordered, at high temperature, and isn't the crystal's.", "An elastically stable crystal can still have unstable vibrations.", "The values leave out spin–orbit coupling.", "The remaining notes are on the crystal's structure and ground state.", "The gap of an oxide of Zn, Cd, In or tetravalent Sn in r²SCAN is often half the real one."], "caution": "Some of these results are doubtful; see the notes after them.", "structure": {"origin_choice": 2, "cell": {"a": 5.85, "c": 11.588}, "sites": [["Zn", "4a", 0, 0.75, 0.125], ["Au", "8d", 0, 0, 0.5], ["O", "16h", 0, 0.0238, 0.221]], "relaxed_in": "r²SCAN", "starting_structure": "a guess, made by putting other elements into another crystal's structure, and relaxing or resizing it with learned potentials"}, "values": {"bulk_modulus_GPa": 86.1, "shear_modulus_GPa": 28.7, "young_modulus_GPa": 77.6, "poisson_ratio": 0.35, "elastically_stable": true, "elastic_constants_GPa": {"C11": 246, "C12": 112, "C13": 60.4, "C33": 59.2, "C44": 16.2, "C66": 33.5}, "density_g_per_cm3": 8.76, "hydrostatic_bulk_modulus_GPa": 59.2, "bulk_modulus_bounds_GPa": [59.2, 113], "shear_modulus_bounds_GPa": [23.1, 34.4], "universal_anisotropy_index": 3.4, "bulk_over_shear_modulus": 3.0, "young_moduli_along_x_y_z_GPa": [170, 170, 38.9], "linear_compressibilities_along_x_y_z_per_TPa": [-0.09, -0.09, 17.1], "longitudinal_sound_speed_km_per_s": 3.77, "transverse_sound_speed_km_per_s": 1.81, "mean_sound_speed_km_per_s": 2.04, "debye_temperature_K": 251, "minimum_lattice_thermal_conductivity_W_per_m_K": 0.7}, "ground_state": {"method": "r²SCAN", "program": "dft", "energy_above_hull_meV_per_atom": 91, "magnetic_order": "none"}, "notes_on_the_results": {"notes": ["The crystal is so anisotropic that its polycrystal's moduli are only a rough guide.", "The remaining notes are on the crystal's structure and ground state.", "The crystal lies 91 meV per atom above another structure of this formula, one from our own calculations in space group C2/m."]}, "run_times": {"this_property": ["r²SCAN relaxation in a fixed cell for the elastic constants, 4 runs (14 atoms, 5×5×5 k-mesh, 4 steps): 12 s each on 16 vCPUs, summing to 48 s.", "r²SCAN relaxation in a fixed cell for the elastic constants (14 atoms, 5×5×5 k-mesh, 1 step): 10 s on 4 vCPUs (Intel Xeon).", "Together these used 13 vCPU-minutes."]}}